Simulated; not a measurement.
{"property": "how strain changes a point defect's energies", "host": "germanium", "formula": "Ge", "defect": "Sb on a site of Ge paired with an interstitial H", "symbol": "Sb_Ge–H_i", "method": "Plane-wave PAW DFT, in a supercell of 256 sites with one k-point away from Γ, Gaussian smearing of 0.01 eV and no symmetry, at 0 K and without vibrations, dispersion or spin–orbit coupling. Each charge starts from its own lowest site, structure and spin, which a search of many sites, rebonded shapes and random moves had found in r²SCAN and HSE06, without strain and with an older build. HSE06 relaxed the atoms to 0.005 eV/Å without strain, and to 0.01 at each strain of the series. DD-r²SCAN and r²SCAN each moved the atoms again, without strain. Each method has its own lattice and elastic constants, and its cutoff's middle is 510 eV in HSE06, 570 eV in DD-r²SCAN and 570 eV in r²SCAN. DD-r²SCAN is a dielectric-dependent global hybrid on r²SCAN, whose 5.8% of exact exchange is the inverse of r²SCAN's optical permittivity. Each relaxed cell was searched for lower electronic states. A strained one starts from the unstrained structure and magnetic order, so another form may come lower under strain. Dipoles come from the stress less the perfect supercell's, averaged over the defect's own symmetry.", "known_error": "Against measurements, and as a share of their mean size, HSE06 missed the volumes of 12 dopants in Si, Ge, GaAs and diamond by 20% on average, the pressure shifts of 16 levels in Si, Ge, GaAs and InP by 19%, and the traceless dipoles of 6 defects in Si and diamond by 26%, with every clear sign right. Most of those levels' shifts are largely the band's own. No other host was checked, and so no oxide or nitride.", "definitions": "Strain and stress are positive in tension. The conventional cell's a lies along x and its b in the plane of x and y, and tensors are listed as xx, yy, zz, yz, xz and xy. The elastic dipole is minus the formation energy's slope in the strain, with the atoms' chemical potentials fixed. The relaxation volume is that energy's slope in the pressure, where 1 Å³ is 6.24 meV/GPa. It's the crystal's change of volume at a fixed number of sites. An atom's listed neighbours are only its nearest, and may leave out bonds that are over about a tenth longer. Germanium's gap and conduction edge are taken at L, as in the real crystal, though a method can put Γ lower. Under biaxial strain the crystal is a film on the named plane with a free face, and under uniaxial stress a bar along the named direction with free sides, both by linear elasticity. Slopes are for the printed orientation under each equivalent plane or direction. The series takes at each sign the one that lowers the energy most, as if the defect could turn.", "notes": ["In this host relaxation volumes, and the slopes that follow from them, depend on the supercell's size. In r²SCAN a larger supercell changed 9 of 13 tested states' relaxation volumes in this host by 12 to 36%."], "host_crystal": {"space_group": "Fd-3m", "a_b_c_Å": {"HSE06": [5.686, 5.686, 5.686], "DD-r²SCAN": [5.667, 5.667, 5.667], "r²SCAN": [5.676, 5.676, 5.676]}, "volume_per_atom_Å3": {"HSE06": 22.98, "DD-r²SCAN": 22.75, "r²SCAN": 22.86}, "bulk_modulus_GPa": {"HSE06": 72, "DD-r²SCAN": 74, "r²SCAN": 72}, "elastic_constants_in_HSE06_GPa": {"C11": 128, "C12": 44, "C44": 68}, "band_gap_eV": {"HSE06": 0.74, "DD-r²SCAN": 0.67, "r²SCAN": 0.43}, "gap_under_pressure_meV_per_GPa": {"HSE06": 51.2, "DD-r²SCAN": 48.4, "r²SCAN": 46.5}}, "states": [{"charge": 0, "net_spin_μB": 0, "structure_in_HSE06": {"point_group_within_0.04_Å": "3m", "in_words": "One H lies between the sites, with 1 Ge at 1.60 Å. One Sb has 3 Ge at 2.63 Å and 1 Ge at 3.08 Å, and lies 0.20 Å from a site of Ge, which in the perfect crystal has 4 neighbours at a mean 2.46 Å. One Ge has 1 H at 1.60 Å and 3 Ge at 2.43 Å, and lies 0.82 Å from a site of Ge, which in the perfect crystal has 4 neighbours at a mean 2.46 Å.", "nearest_atoms_Å": ["Sb 1.50 1.50 -1.50", "H -1.21 -1.21 1.21", "Ge -0.28 -0.28 0.28", "Ge 1.68 -1.30 1.30", "Ge -1.30 1.68 1.30", "Ge -1.30 -1.30 -1.68", "Ge 3.10 3.10 -0.17", "Ge 3.10 0.17 -3.10", "Ge 0.17 3.10 -3.10"]}, "Bader_charges_and_volumes_in_HSE06": "H -0.41 e and 6.2 Å³; Sb -0.03 e and 32.6 Å³; Ge +0.28 e and 19.6 Å³", "elastic_dipole_eV": {"HSE06": [6.7, 6.7, 6.7, -1.0, -1.0, 1.0], "DD-r²SCAN": [7.2, 7.2, 7.2, -1.1, -1.1, 1.1], "r²SCAN": [7.1, 7.1, 7.1, -1.0, -1.0, 1.0]}, "relaxation_volume_Å3": {"HSE06": 14.9, "DD-r²SCAN": 15.7, "r²SCAN": 15.8}, "slopes_of_the_formation_energy": {"meV_per_%_of_biaxial_strain": {"(0 0 1), (0 1 0), (1 0 0)": {"HSE06": -88, "DD-r²SCAN": -94, "r²SCAN": -92}}, "meV_per_%_of_strain_under_uniaxial_stress": {"[1 1 0], [1 0 -1], [0 1 -1]": {"HSE06": -53, "DD-r²SCAN": -57, "r²SCAN": -56}, "[1 -1 0], [0 1 1], [1 0 1]": {"HSE06": -33, "DD-r²SCAN": -35, "r²SCAN": -35}}}}], "agreement_of_the_methods": "Each of the defect's volumes and slopes has 3 methods. Of the 4 that aren't close to zero, they agree on every sign, and their range is a median 6% of the largest size.", "series_in_HSE06": {"hydrostatic_pressure": {"volume_change_%": [-1.5, 0.0, 1.5], "pressure_GPa": [1.12, 0.0, -1.04], "band_gap_eV": [0.796, 0.74, 0.686], "charge_0": {"change_in_formation_energy_meV": [102, 0, -100], "mean_distance_from_H_to_its_1_nearest_Ge_Å": [1.603, 1.603, 1.602], "mean_distance_from_Sb_to_its_3_nearest_Ge_Å": [2.617, 2.627, 2.637]}}, "biaxial_strain_on_(0 0 1)_unless_another_is_named": {"strain_%": [-2.0, -1.0, 0.0, 1.0, 2.0], "stress_GPa": [-3.05, -1.47, 0.0, 1.36, 2.62], "volume_change_per_unit_strain": 1.3, "band_gap_eV": [0.714, 0.735, 0.74, 0.598, 0.45], "charge_0": {"change_in_formation_energy_meV": [173, 87, 0, -88, -178], "mean_distance_from_H_to_its_1_nearest_Ge_Å": [1.602, 1.604, 1.603, 1.603, 1.602], "mean_distance_from_Sb_to_its_3_nearest_Ge_Å": [2.609, 2.618, 2.627, 2.636, 2.645]}}, "uniaxial_stress_along_[1 1 0]_unless_another_is_named": {"strain_%": [-1.0, 0.0, 1.0], "stress_GPa": [-1.42, 0.0, 1.35], "volume_change_per_unit_strain": 0.64, "band_gap_eV": [0.639, 0.74, 0.615], "charge_0": {"direction": ["[1 -1 0]", null, "[1 1 0]"], "change_in_formation_energy_meV": [32, 0, -55], "mean_distance_from_H_to_its_1_nearest_Ge_Å": [1.601, 1.603, 1.601], "mean_distance_from_Sb_to_its_3_nearest_Ge_Å": [2.621, 2.627, 2.63]}}}, "run_times": ["HSE06 relaxation and search for lower states of the perfect supercell, in the DFT code (256 atoms): 115 s on one H200.", "HSE06 relaxation and search for lower states, in the DFT code (257 atoms): 131 s on one H100.", "HSE06 relaxations and searches for lower states under strain of the perfect supercell, in the DFT code (256 atoms): 223 s on one H100.", "HSE06 relaxations and searches for lower states under strain of the perfect supercell, in the DFT code, 3 runs (256 atoms): 217 to 415 s each on one H200.", "HSE06 relaxations and searches for lower states under strain, in the DFT code (257 atoms): 987 s on one H100.", "DD-r²SCAN relaxation and search for lower states of the perfect supercell, in the DFT code (256 atoms): 132 s on one H200.", "DD-r²SCAN relaxation and search for lower states, in the DFT code (257 atoms): 159 s on one H100.", "r²SCAN relaxation and search for lower states of the perfect supercell, in the DFT code (256 atoms): 295 s on 32 vCPUs (AMD EPYC).", "r²SCAN relaxation and search for lower states, in the DFT code (257 atoms): 849 s on 32 vCPUs (AMD EPYC 9755)."]}